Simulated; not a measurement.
{"material": "Fm-3m Pb(110) on Ia-3d Y₃Al₅O₁₂(110)", "family": "metals on semiconductors and insulators", "design": {"substrate": "Y3Al5O12", "film": "Pb", "fit": 1}, "method": "One abrupt interface between two stoichiometric slabs in vacuum, at 0 K, with the film strained to the substrate. Indices are on the axes of each space group's standard setting. Each crystal was relaxed beforehand in r²SCAN+rVV10 in VASP. The learned potential PET-MAD ranked its faces and endings, and with D3 chose the arrangement, and but for magnetic metals and some other magnets set the film's thinning and inner displacements and each slab's far face, which DFT holds as they are. r²SCAN+rVV10 in our DFT code (PAW, 480 eV, dipole correction) relaxed up to 6 Å on each side of the interface, and the same atoms of each slab alone, for up to three pairs of endings. The values are those of the pair with the highest work of separation less the cost of its two cuts, which is the potential's less what the bare slabs gain in DFT. That pair's bare substrate is then looked up in a table, made once beforehand, of the slabs that this library's calculations relaxed for the same cut of that face. The lowest in the same cell and on the same k-mesh is taken, unless one on another mesh, or in a smaller cell that tiles this one, is clearly lower. Any with more paired anions is passed over. The table's slab is run as it stands, in this cell and on this k-mesh, and here it's 0.26 J/m² lower than the search's own. So the work of separation, the substrate's bare levels and the dipole are that slab's. The bare film is the search's own, and may not be its lowest. The field that carries the joined cell's band edges to the interface is still fitted with the search's own slab. Band edges are those of the unstrained bulk crystals in HSE06, plus any spin–orbit shift, lined up by the atoms' potentials in each slab's middle, and followed to the interface along any field there. The spin–orbit shifts of Y₃Al₅O₁₂ are from r²SCAN in VASP.", "check_against_measurements": {"summary": "The barriers were compared with published measurements on 249 pairs, whatever face was measured and with a pair's two barriers related by its measured gap, and were 0.45 eV off for electrons and 0.53 for holes (root mean square), with the largest misses on wide gaps. Their differences between two substrates under one metal beat predicting none, though for electrons only narrowly without the gaps of over 5 eV, but those between two metals on one substrate didn't: they were 0.44 eV off against 0.38, though 70% of those measured at 0.2 eV or more had the right sign. The works were compared with those of 62 pairs, mostly from liquid drops on ceramics or glass and then raised by 28% (the median by which the solid metals' calculated surface energies exceed their liquids' measured surface tensions), and were 0.76 J/m² too high on average, most of all on nitrides, SiC and diamond, and their differences were worse than predicting none (1.04 against 0.54 J/m²). The dipole is unchecked. Where two metals' barriers were calculated to differ by 0.65 eV or more, the measured difference was typically a third of that, so a ranking of metals is the calculation's, and may not hold in real contacts. The 25 electron barriers that were calculated at 0.6 eV or less, with 1.5 eV or more for holes, were 0.5 eV too low on average. About a fifth of the library was added after this comparison: most of its magnets, ordered alloys and semimetals, every crystal of over 24 atoms, and those with Pr, Nd or a noble gas. Eleven electron barriers with those metals, seven of them Cr's, were then 0.77 eV off, or 0.43 without Cr on BN, which was 2.2 eV too low. Three more were stopped unfinished.", "properties": {"electron barrier": {"bar": "missed, with an error in a change of substrate of 0.63 eV, against a bar of 0.40 and 1.31 for predicting no change", "least_change_taken_as_resolved": "0.65 eV"}, "hole barrier": {"bar": "missed, with an error in a change of substrate of 0.80 eV, against a bar of 0.40 and 1.71 for predicting no change", "least_change_taken_as_resolved": "0.8 eV"}}, "failed": {"a barrier's change between two metals on one substrate": "an error of 0.44 eV, against a bar of 0.40 and 0.38 for predicting no change", "work of separation": "an error in a change of 1.04 J/m², against a bar of 0.45 and 0.54 for predicting no change"}}, "known_limit": "Against measurements of liquid metals on crystals with a gap, this method's works of separation did worse than predicting no change. They are those of ideal, clean faces, and can be many times the measured ones, above all on diamond, SiC and nitrides.", "warnings": ["Only those faces of Y₃Al₅O₁₂ that have small cells were tried, so it may have one of lower energy.", "Nothing tests how far the two crystals would react in time, or whether this interface could be grown. Other faces, endings or oxygen contents can give very different values."], "caution": "Some of these results are doubtful; see the notes after them.", "substrate": {"formula": "Y3Al5O12", "space_group": "Ia-3d", "lattice_lengths_A": [11.98, 11.98, 11.98], "face": "(110)", "cells_in_the_ending": 1, "outer_planes_before_relaxing": "O, YAl at 0.4 Å, O₃ at 1.0 Å, Y₂Al₂O₄ at 1.6 Å (the cut goes through a plane of O₄, and leaves it partly filled, with O)", "on_the_relaxed_bare_face": "each element's outermost atom lies at a depth of 0.0 Å for O, 0.6 Å for Y and 0.7 Å for Al", "hse06_gap_eV": 6.25, "r2scan_rvv10_gap_without_spin_orbit_coupling_eV": 5.06, "spin_orbit_coupling_included": true, "bare_ionisation_energy_eV": 7.45, "bare_electron_affinity_eV": 1.2}, "film": {"formula": "Pb", "space_group": "Fm-3m", "lattice_lengths_A": [4.963, 4.963, 4.963], "face": "(110)", "cells_in_the_ending": 1, "outer_planes_before_relaxing": "Pb, Pb at 1.8 Å", "note": "The lattice lengths are the unstrained crystal's, and the bare levels the strained film's.", "bare_work_function_eV": 3.85}, "fit": "6 cells of Pb(110) on 1 of Y₃Al₅O₁₂(110), with [1-10] along [1-1-1], in 101.5 Å² and 242 atoms; the film is strained by −1.4% and −1.4% in the plane and +2.2% along its normal", "values": {"electron_barrier_eV": 2.14, "hole_barrier_eV": 4.1, "work_of_separation_J_per_m2": 0.76, "shortest_distance_across_A": 2.16, "interface_dipole_eV": 0.51}, "standard_errors": {}, "definitions": {"electron_barrier_eV": "The substrate's conduction edge less the Fermi level.", "hole_barrier_eV": "The Fermi level less the substrate's valence edge.", "work_of_separation_J_per_m2": "The energy to part the interface into two relaxed slabs, with the film still strained.", "shortest_distance_across_A": "The shortest distance between an atom of the substrate and one of the film.", "interface_dipole_eV": "How far joining raises the film's levels against the substrate's, from where a common vacuum level puts them."}, "search": ["the learned potential PET-MAD, with D3's dispersion, relaxed 32 placings, and has a work of separation of 1.05 J/m² for this one, against its own bare slabs", "Y₃Al₅O₁₂ ends, before relaxing and in one cell of its face, in O, YAl at 0.4 Å, O₃ at 1.0 Å, Y₂Al₂O₄ at 1.6 Å (the cut goes through a plane of O₄, and leaves it partly filled, with O)"], "other_endings": [], "bonding": "shortest distance across 2.16 Å (Pb–O, the film's atom first); contacts within 1.17 times their covalent radii and 0.7 Å of both atoms' shortest: Pb–O 3.9 per nm² at 2.16–2.47 Å, Pb–Al 3.0 per nm² at 2.87–3.05 Å, Pb–Y 3.0 per nm² at 3.14–3.78 Å", "structure": {"cell_A": [[10.375, 0.0, 0.0], [-3.458, 9.782, 0.0], [0.0, 0.0, 48.0]], "symbols": "O Y Al O O O Y Y Al Al O O O O O O O O Al Al Al Al O O O O O O O O Y Y Al Al O O O O Y Y Al Al O O O O Y Y Al Al O O O O O O O O Al Al Al Al O O O O O O O O Y Y Al Al O O O O Y Y Al Al O O O O Y Y Al Al O O O O O O O O Al Al Al Al O O O O O O O O Y Y Al Al O O O O Y Y Al Al O O O O Y Y Al Al O O O O O O O O Al Al Al Al O O O O O O O O Y Y Al Al O O O O Y Y Al Al O O O O Y Y Al Al O O O O O O O O Al Al Al Al O O O O O O O O Y Y Al Al O O O Y Al O Pb Pb Pb Pb Pb Pb Pb Pb Pb Pb Pb Pb Pb Pb Pb Pb Pb Pb Pb Pb Pb Pb Pb Pb Pb Pb Pb Pb Pb Pb Pb Pb Pb Pb Pb Pb Pb Pb Pb Pb Pb Pb", "substrate_atoms": 200, "positions_from_the_learned_potential_A": [[2.89, 2.3, 7.23], [6.27, 4.74, 7.59], [4.39, 2.21, 8.0], [6.03, 1.92, 7.33], [2.37, 5.06, 8.01], [-0.4, 4.88, 7.94], [1.13, 3.18, 8.1], [0.95, 6.58, 8.43], [4.17, 7.96, 8.64], [7.53, 1.71, 8.32], [9.15, 1.07, 8.23], [2.61, 8.51, 8.34], [7.46, 6.0, 8.68], [4.8, 3.78, 8.76], [4.73, 6.34, 8.57], [7.62, 3.45, 8.77], [0.26, 8.62, 9.31], [1.24, 1.22, 9.32], [10.16, 0.24, 9.52], [-1.57, 4.86, 9.37], [3.47, 4.93, 9.44], [1.76, 9.61, 9.56], [6.73, 1.01, 9.78], [5.3, 8.72, 9.69], [2.34, 3.56, 10.13], [-0.52, 6.25, 10.19], [-0.54, 3.62, 10.32], [2.37, 6.26, 10.3], [-2.57, 8.49, 10.38], [4.19, 1.4, 9.79], [6.21, 6.73, 10.43], [6.19, 3.14, 10.59], [2.49, 1.82, 10.35], [-0.86, 7.96, 10.46], [4.67, 4.9, 11.0], [7.5, 4.93, 11.03], [2.14, 9.02, 11.25], [9.82, 0.8, 11.24], [0.88, 4.87, 11.54], [7.76, 0.02, 11.67], [2.6, 7.35, 11.65], [9.49, 2.49, 11.6], [4.29, 7.56, 12.05], [7.8, 2.3, 12.07], [-0.49, 8.42, 12.17], [2.28, 1.38, 12.08], [4.28, 0.58, 12.68], [-2.61, 9.16, 12.6], [7.79, 5.51, 12.65], [4.31, 4.3, 12.61], [5.27, 2.79, 12.65], [6.8, 6.98, 12.68], [0.14, 3.12, 12.88], [1.59, 6.66, 12.88], [-0.89, 5.78, 13.02], [2.62, 4.0, 13.02], [5.65, 9.19, 13.54], [6.45, 0.59, 13.54], [6.92, 2.45, 13.71], [1.73, 2.45, 13.71], [5.19, 7.34, 13.71], [-0.0, 7.34, 13.71], [4.72, 5.48, 13.88], [7.38, 4.3, 13.88], [0.89, 8.89, 14.4], [0.84, 0.89, 14.4], [3.32, 1.77, 14.54], [-1.59, 8.01, 14.54], [8.51, 2.06, 14.71], [3.6, 7.72, 14.71], [-0.86, 4.28, 14.77], [2.59, 5.5, 14.77], [2.59, 9.17, 14.77], [9.51, 0.61, 14.77], [0.47, 6.26, 15.23], [1.26, 3.52, 15.23], [6.08, 7.16, 15.4], [6.02, 2.62, 15.4], [2.59, -0.0, 15.83], [6.05, 4.89, 15.83], [7.78, 7.34, 15.83], [4.32, 2.45, 15.83], [8.18, 5.67, 16.25], [3.92, 4.11, 16.25], [9.21, 0.08, 16.42], [2.9, 9.7, 16.42], [4.32, 7.95, 16.88], [7.78, 1.83, 16.88], [0.86, 3.06, 16.88], [0.86, 6.72, 16.88], [2.57, 6.26, 16.94], [-0.84, 3.52, 16.94], [4.02, 1.28, 17.11], [-2.29, 8.51, 17.11], [1.17, 1.36, 17.25], [0.56, 8.42, 17.25], [7.05, 3.83, 17.78], [5.05, 5.95, 17.78], [3.46, 4.89, 17.94], [5.19, -0.0, 17.94], [0.0, 0.0, 17.94], [-1.73, 4.89, 17.94], [-0.14, 5.95, 18.11], [1.87, 3.83, 18.11], [5.75, 8.42, 18.63], [6.35, 1.36, 18.63], [2.9, 8.51, 18.78], [9.21, 1.28, 18.78], [4.35, 3.52, 18.94], [7.75, 6.26, 18.94], [2.59, 1.83, 19.0], [-0.86, 7.95, 19.0], [6.05, 6.72, 19.0], [6.05, 3.06, 19.0], [-2.29, 9.7, 19.46], [4.02, 0.08, 19.46], [-1.26, 4.11, 19.63], [2.99, 5.67, 19.63], [4.32, 9.78, 20.06], [0.86, 4.89, 20.06], [-0.86, 2.45, 20.06], [2.59, 7.34, 20.06], [0.84, 2.62, 20.49], [0.89, 7.16, 20.49], [6.45, 3.52, 20.66], [5.65, 6.26, 20.66], [7.78, 5.5, 21.12], [4.32, 4.28, 21.12], [4.32, 0.61, 21.12], [-2.59, 9.17, 21.12], [-1.59, 7.72, 21.18], [3.32, 2.06, 21.18], [3.6, 8.01, 21.35], [8.51, 1.77, 21.35], [6.02, 0.89, 21.49], [6.08, 8.89, 21.49], [2.2, 4.3, 22.01], [-0.47, 5.48, 22.01], [-0.0, 7.34, 22.18], [5.19, 7.34, 22.18], [1.73, 2.45, 22.18], [6.92, 2.45, 22.18], [1.26, 0.59, 22.35], [0.47, 9.19, 22.35], [7.82, 4.0, 22.88], [4.29, 5.78, 22.86], [6.78, 6.67, 23.0], [5.32, 3.14, 22.99], [1.6, 6.96, 23.21], [0.14, 2.82, 23.2], [2.6, 9.15, 23.2], [9.51, 0.62, 23.24], [-0.85, 4.28, 23.26], [2.59, 5.5, 23.24], [7.38, 1.37, 23.69], [4.7, 8.42, 23.71], [2.6, 2.27, 23.86], [-0.89, 7.54, 23.88], [6.07, 4.89, 24.28], [2.55, 0.0, 24.24], [4.3, 2.49, 24.25], [-2.59, 7.34, 24.29], [4.68, 0.81, 24.62], [-3.01, 9.0, 24.73], [2.32, 4.92, 24.88], [-0.54, 4.79, 24.92], [0.92, 3.07, 25.41], [0.92, 6.71, 25.46], [4.3, 7.94, 25.37], [7.79, 1.85, 25.33], [9.48, 1.36, 25.43], [2.6, 8.46, 25.46], [7.49, 6.15, 25.55], [4.66, 3.61, 25.56], [4.68, 6.26, 25.68], [7.49, 3.52, 25.75], [0.19, 8.77, 26.38], [1.65, 1.04, 26.26], [-3.41, 9.78, 26.46], [-1.67, 4.91, 26.46], [3.51, 4.92, 26.45], [5.1, 0.12, 26.22], [6.73, 1.0, 26.49], [5.28, 8.7, 26.63], [2.45, 3.45, 27.17], [-0.6, 6.32, 27.08], [-0.44, 3.68, 27.32], [2.29, 6.13, 27.16], [-2.61, 8.38, 27.4], [4.44, 1.34, 27.45], [6.19, 6.66, 27.39], [6.04, 3.14, 27.47], [2.73, 1.74, 27.5], [-0.93, 7.98, 27.51], [4.75, 4.91, 27.88], [7.5, 4.97, 27.9], [9.83, 0.87, 28.06], [7.8, 0.13, 28.24], [9.41, 2.53, 28.52], [7.69, 2.25, 28.75], [8.24, 5.04, 40.77], [6.5, 2.6, 39.23], [8.25, 5.05, 37.39], [6.51, 2.6, 35.63], [8.27, 4.93, 33.87], [6.6, 2.57, 32.11], [7.97, 4.95, 30.18], [8.24, 0.15, 40.77], [3.05, 7.49, 39.23], [8.25, 0.15, 37.39], [3.06, 7.49, 35.63], [8.42, 0.0, 33.29], [2.34, 7.37, 32.06], [5.06, 7.92, 30.61], [4.78, 5.04, 40.77], [3.05, 2.6, 39.23], [4.79, 5.05, 37.39], [3.06, 2.6, 35.63], [4.79, 5.04, 33.85], [3.11, 2.58, 31.98], [4.62, 4.89, 30.27], [4.78, 0.15, 40.77], [-0.41, 7.49, 39.23], [4.79, 0.15, 37.39], [-0.4, 7.49, 35.63], [4.87, 0.16, 33.76], [-0.35, 7.66, 30.33], [4.96, 0.4, 30.29], [1.32, 5.04, 40.77], [-0.41, 2.6, 39.23], [1.33, 5.05, 37.39], [-0.4, 2.6, 35.63], [1.18, 4.8, 33.57], [-0.34, 2.54, 31.55], [1.23, 5.01, 28.66], [1.32, 0.15, 40.77], [6.5, 7.49, 39.23], [1.33, 0.15, 37.39], [6.51, 7.49, 35.63], [1.4, 0.37, 33.84], [7.6, 7.56, 32.28], [1.63, 0.62, 29.84]], "relaxed_positions_A": [[2.89, 2.3, 7.23], [6.27, 4.74, 7.59], [4.39, 2.21, 8.0], [6.03, 1.92, 7.33], [2.37, 5.06, 8.01], [-0.4, 4.88, 7.94], [1.13, 3.18, 8.1], [0.95, 6.58, 8.43], [4.17, 7.96, 8.64], [7.53, 1.71, 8.32], [9.15, 1.07, 8.23], [2.61, 8.51, 8.34], [7.46, 6.0, 8.68], [4.8, 3.78, 8.76], [4.73, 6.34, 8.57], [7.62, 3.45, 8.77], [0.26, 8.62, 9.31], [1.24, 1.22, 9.32], [10.16, 0.24, 9.52], [-1.57, 4.86, 9.37], [3.47, 4.93, 9.44], [1.76, 9.61, 9.56], [6.73, 1.01, 9.78], [5.3, 8.72, 9.69], [2.34, 3.56, 10.13], [-0.52, 6.25, 10.19], [-0.54, 3.62, 10.32], [2.37, 6.26, 10.3], [-2.57, 8.49, 10.38], [4.19, 1.4, 9.79], [6.21, 6.73, 10.43], [6.19, 3.14, 10.59], [2.49, 1.82, 10.35], [-0.86, 7.96, 10.46], [4.67, 4.9, 11.0], [7.5, 4.93, 11.03], [2.14, 9.02, 11.25], [9.82, 0.8, 11.24], [0.88, 4.87, 11.54], [7.76, 0.02, 11.67], [2.6, 7.35, 11.65], [9.49, 2.49, 11.6], [4.29, 7.56, 12.05], [7.8, 2.3, 12.07], [-0.49, 8.42, 12.17], [2.28, 1.38, 12.08], [4.28, 0.58, 12.68], [-2.61, 9.16, 12.6], [7.79, 5.51, 12.65], [4.31, 4.3, 12.61], [5.27, 2.79, 12.65], [6.8, 6.98, 12.68], [0.14, 3.12, 12.88], [1.59, 6.66, 12.88], [-0.89, 5.78, 13.02], [2.62, 4.0, 13.02], [5.65, 9.19, 13.54], [6.45, 0.59, 13.54], [6.92, 2.45, 13.71], [1.73, 2.45, 13.71], [5.19, 7.34, 13.71], [0.0, 7.34, 13.71], [4.72, 5.48, 13.88], [7.38, 4.3, 13.88], [0.89, 8.89, 14.4], [0.84, 0.89, 14.4], [3.32, 1.77, 14.54], [-1.59, 8.01, 14.54], [8.51, 2.06, 14.71], [3.6, 7.72, 14.71], [-0.86, 4.28, 14.77], [2.59, 5.5, 14.77], [2.59, 9.17, 14.77], [9.51, 0.61, 14.77], [0.47, 6.26, 15.23], [1.26, 3.52, 15.23], [6.08, 7.16, 15.4], [6.02, 2.62, 15.4], [2.59, 0.0, 15.83], [6.05, 4.89, 15.83], [7.78, 7.34, 15.83], [4.32, 2.45, 15.83], [8.18, 5.67, 16.25], [3.92, 4.11, 16.25], [9.21, 0.08, 16.42], [2.9, 9.7, 16.42], [4.32, 7.95, 16.88], [7.78, 1.83, 16.88], [0.86, 3.06, 16.88], [0.86, 6.72, 16.88], [2.57, 6.26, 16.94], [-0.84, 3.52, 16.94], [4.02, 1.28, 17.11], [-2.29, 8.51, 17.11], [1.17, 1.36, 17.25], [0.56, 8.42, 17.25], [7.05, 3.83, 17.78], [5.05, 5.95, 17.78], [3.46, 4.89, 17.94], [5.19, 0.0, 17.94], [0.0, 0.0, 17.94], [-1.73, 4.89, 17.94], [-0.14, 5.95, 18.11], [1.87, 3.83, 18.11], [5.75, 8.42, 18.63], [6.35, 1.36, 18.63], [2.9, 8.51, 18.78], [9.21, 1.28, 18.78], [4.35, 3.52, 18.94], [7.75, 6.26, 18.94], [2.59, 1.83, 19.0], [-0.86, 7.95, 19.0], [6.05, 6.72, 19.0], [6.05, 3.06, 19.0], [-2.29, 9.7, 19.46], [4.02, 0.08, 19.46], [-1.26, 4.11, 19.63], [2.99, 5.67, 19.63], [4.32, 9.78, 20.06], [0.86, 4.89, 20.06], [-0.86, 2.45, 20.06], [2.59, 7.34, 20.06], [0.84, 2.62, 20.49], [0.89, 7.16, 20.49], [6.45, 3.52, 20.66], [5.65, 6.26, 20.66], [7.78, 5.5, 21.12], [4.32, 4.28, 21.12], [4.32, 0.61, 21.12], [-2.59, 9.17, 21.12], [-1.59, 7.72, 21.18], [3.32, 2.06, 21.18], [3.6, 8.01, 21.35], [8.51, 1.77, 21.35], [6.02, 0.89, 21.49], [6.08, 8.89, 21.49], [2.2, 4.3, 22.01], [-0.47, 5.48, 22.01], [0.0, 7.34, 22.18], [5.19, 7.34, 22.18], [1.73, 2.45, 22.18], [6.92, 2.45, 22.18], [1.26, 0.59, 22.35], [0.47, 9.19, 22.35], [7.82, 4.0, 22.88], [4.3, 5.79, 22.86], [6.78, 6.67, 23.0], [5.32, 3.14, 22.99], [1.6, 6.96, 23.21], [0.14, 2.82, 23.2], [2.6, 9.14, 23.21], [9.51, 0.62, 23.24], [-0.84, 4.28, 23.26], [2.59, 5.5, 23.25], [7.38, 1.38, 23.69], [4.71, 8.41, 23.72], [2.6, 2.27, 23.86], [-0.89, 7.54, 23.87], [6.07, 4.89, 24.28], [2.56, -0.0, 24.25], [4.29, 2.49, 24.26], [-2.59, 7.34, 24.29], [4.68, 0.81, 24.61], [-3.0, 9.0, 24.74], [2.33, 4.91, 24.88], [-0.53, 4.79, 24.92], [0.93, 3.08, 25.42], [0.93, 6.7, 25.47], [4.31, 7.94, 25.37], [7.79, 1.85, 25.33], [9.48, 1.36, 25.43], [2.61, 8.46, 25.47], [7.49, 6.15, 25.56], [4.66, 3.61, 25.57], [4.69, 6.26, 25.7], [7.49, 3.52, 25.76], [0.18, 8.78, 26.35], [1.65, 1.04, 26.28], [-3.41, 9.78, 26.46], [-1.66, 4.91, 26.45], [3.51, 4.91, 26.45], [5.1, 0.13, 26.21], [6.73, 1.0, 26.49], [5.29, 8.7, 26.63], [2.47, 3.43, 27.17], [-0.62, 6.33, 27.06], [-0.44, 3.68, 27.3], [2.3, 6.11, 27.15], [-2.61, 8.39, 27.41], [4.44, 1.34, 27.44], [6.21, 6.66, 27.4], [6.03, 3.13, 27.48], [2.74, 1.72, 27.52], [-0.93, 7.99, 27.5], [4.75, 4.9, 27.91], [7.52, 4.97, 27.91], [9.83, 0.88, 28.05], [7.79, 0.14, 28.24], [9.4, 2.54, 28.51], [7.68, 2.24, 28.74], [8.25, 5.08, 40.69], [6.52, 2.63, 39.16], [8.26, 5.08, 37.31], [6.53, 2.64, 35.55], [8.32, 5.06, 33.87], [6.62, 2.63, 32.07], [8.04, 4.98, 30.17], [8.25, 0.19, 40.69], [3.06, 7.53, 39.16], [8.26, 0.19, 37.31], [3.07, 7.53, 35.55], [8.37, 0.09, 33.37], [2.29, 7.37, 32.09], [4.93, 8.04, 30.68], [4.79, 5.08, 40.69], [3.06, 2.63, 39.16], [4.8, 5.08, 37.31], [3.07, 2.64, 35.55], [4.86, 5.05, 33.88], [3.06, 2.54, 31.92], [4.64, 4.97, 30.29], [4.79, 0.19, 40.69], [-0.4, 7.53, 39.16], [4.8, 0.19, 37.31], [-0.39, 7.53, 35.55], [4.82, 0.2, 33.76], [-0.26, 7.57, 30.26], [4.93, 0.39, 30.38], [1.34, 5.08, 40.69], [-0.4, 2.63, 39.16], [1.34, 5.08, 37.31], [-0.39, 2.64, 35.55], [1.19, 4.76, 33.6], [-0.37, 2.62, 31.51], [1.27, 4.98, 28.68], [1.34, 0.19, 40.69], [6.52, 7.53, 39.16], [1.34, 0.19, 37.31], [6.53, 7.53, 35.55], [1.38, 0.37, 33.91], [7.63, 7.71, 32.09], [1.51, 0.5, 29.85]], "largest_force_eV_per_A": 0.071}, "notes_on_the_results": {"warnings": ["Y₃Al₅O₁₂'s bare levels, and so the dipole, are those of its partly filled plane, and may be far from a real surface's. So may the line-up, where the crystals hardly bond.", "The joined cell has rearranged, moving an atom of Pb in Pb by 2.0 Å, and another search could end elsewhere.", "Alone, the slab of Y₃Al₅O₁₂ has rearranged, moving an atom of O by 2.8 Å. Its bare levels are that slab's, and the work is measured against it.", "In the joined cell, through much of the slab of Pb, some distances between neighbours have changed by about 0.5 Å beyond any strain, so it may no longer have the structure that is named.", "The method joins the film to the table's slab again only where under 0.5 J/m² of work is left, so this joined cell is the search's own, and may not be the lowest. A lower one would have a higher work, and could have another line-up and dipole.", "The comparison with measurements had each search's own bare slabs and joined cell, so it doesn't test a work that is found this way."]}, "run_times": ["structure search with the learned potential PET-MAD and D3 (242 atoms): 1,012 s on 16 vCPUs (AMD EPYC).", "r²SCAN+rVV10 potentials and edges of a bulk crystal in our DFT code (80 atoms): 13 s on 16 vCPUs (AMD EPYC).", "HSE06 band edges of a bulk crystal in our DFT code (80 atoms): 28 s on 60 vCPUs (AMD EPYC).", "r²SCAN+rVV10 relaxation of a slab in our DFT code, 3 runs (42 to 242 atoms): 30 to 647 s each on 16 vCPUs (AMD EPYC).", "r²SCAN+rVV10 single point of a slab in our DFT code (242 atoms): 378 s on 60 vCPUs (Intel Xeon).", "r²SCAN+rVV10 single point of a slab in our DFT code, 2 runs (42 to 200 atoms): 29 to 296 s each on 16 vCPUs (AMD EPYC).", "r²SCAN+rVV10 single point of the table's slab in our DFT code (200 atoms): 424 s on 16 vCPUs (Intel Xeon).", "HSE06 band edges of Y₃Al₅O₁₂, at listed points and over the zone, in our DFT code (80 atoms): 61 s on 16 vCPUs (AMD EPYC)."]}